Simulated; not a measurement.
{"reaction": "Si(CH3)3(N(CH3)2) + NH2 → Si(CH2)(CH3)2(N(CH3)2) + NH3", "what": "Abstraction in the gas: NH2 takes H from C.", "about": "One reaction of two uncharged molecules in the gas. The first is a precursor for atomic layer or chemical vapour deposition, a fragment of one or the product of its earlier exchanges, and the other a co-reactant, etchant, by-product or radical that it may meet. Such reactions run where doses overlap, and are only analogues of those on a surface. The reaction was listed by rule, so the same pair may react faster in another way, and its molecules may never have been made. Each is taken as a monomer, though some, such as BH3 and many of Al's, dimerise. Formulas show which atoms are joined, and no multiple bonds.", "method": {"program": "PySCF 2.15.1, in Gaussian basis sets with density fitting. Elements beyond Kr have scalar-relativistic core potentials, and lighter ones no relativity.", "search": "The learned potential OrbMol-v2 searched each molecule's shapes, conformers and spins. It sought the path from random guesses with the bonds half made, and by drawing the free molecules together, and followed each saddle down on both sides. Isomers of one complex are taken to interconvert freely.", "structures": "The lowest few forms of each molecule and the lowest path's saddles were relaxed in ωB97X-D3(BJ), in def2-TZVP with def2-SVP on C and H. So were that path's intermediates, and the reactants' complex and the deepest one where the potential binds them by over 34 kJ/mol, in one whole spin. That functional also gave the harmonic vibrations (by finite differences), the dipoles, the Mayer bond orders and the Hirshfeld charges, whose free atoms are spherical, spin-restricted Hartree–Fock ones.", "energies": "Single points on those structures in def2-TZVPD, with no counterpoise correction. ωB97M-V is the main method, and each molecule has the spin that is lowest in it. Open shells are unrestricted, and so is a singlet saddle, pair's complex or molecule with a partly filled d shell, where ωB97X-D3(BJ) finds that lower. Those states were tested for stability only in that functional, from which the others start. The d⁰ molecules of Cr, Ru and Os were tested too, unless a doubt says otherwise, but are taken as open shells only where all four functionals prefer that by 8 kJ/mol or more, since exact exchange favours it. Other singlet molecules are restricted and untested. r²SCAN has no exact exchange, and usually puts barriers too low. Spin–orbit coupling is left out, but for the levels of free O, OH and halogen atoms, which are from separate first-order PBE0 runs in our DFT code.", "CCSD(T)": "On restricted Hartree–Fock orbitals with a frozen core, in def2-TZVPP, plus MP2's change on going to def2-QZVPP. It isn't extrapolated to a complete basis. Transition metals' outer s and p shells, and the d shells of Ga to Br and In to I, are correlated in these valence bases with no counterpoise correction, which overbinds their saddles and complexes (by up to 26 kJ/mol, or 39%, in a few tests in MP2).", "thermal_terms": "Ideal gases at 1 bar, of rigid rotors with unscaled harmonic vibrations, each in one conformer. The entropy of modes under about 100 cm⁻¹ is damped by Grimme's formula. All the methods share these terms.", "rates": "Transition-state theory from the free reactants over each saddle, with Eckart's tunnelling. That is in series with their meeting, as hard spheres 5 Å across, and with the products' parting, by detailed balance with such a meeting (or for a single product, with its falling apart at kT/h). They're forward rates, in the limit of high pressure, with any complex in a steady state. An error of 10 kJ/mol changes one eightfold at 300 °C. The shared entropies' error can be tenfold too, and isn't in the spread."}, "known_errors": ["Against measurements on small molecules, ωB97M-V missed three of our five marks. Its reaction enthalpies are off by 7 kJ/mol on average (8%) in 27 cases with no transition metal, which passed, and by 20 (24%) in 14 with one, which missed. Its 16 rates of abstraction are off threefold on average, which passed. Its 12 other rates are off twentyfold, and their changes between like cases by 106%, which missed. The worst are its only two of transition metals: Ti(NMe2)4 with NH3 is ten million times too slow, for no known reason, and Fe(CO)4 with H2, which changes spin, 20,000 times too fast. Its 20 activation energies are off by 7 kJ/mol (42%), which missed. In that order CCSD(T), which lacks that Ti case, is off by 6%, 16%, elevenfold, eightfold and 21%. Four more cases have no calculated rate. Nearly all the rates are of silanes and germanes, and none is of Mo, W, Ru, Rh or Ir, nor of an exchange between centres, a silylation, an addition to an oxo or a transfer of O.", "In 47 random cases with a rate, most of them small, a separate search from other random starts gave one over ten times higher in 1 (2%), by 300,000 times, and over ten times lower in 2.", "DFT refines only the potential's lowest saddle for a stage, unless that fails. "], "molecules": {"Si(CH3)3(N(CH3)2)": {"spin": "singlet", "reacting_bonds": ["C–H 1.10 Å, order 0.92"], "charges_e": ["C -0.24"], "dipole_D": 0.31, "symmetry_number": 1}, "NH2": {"spin": "doublet", "dipole_D": 1.95, "symmetry_number": 2}, "Si(CH2)(CH3)2(N(CH3)2)": {"spin": "doublet", "dipole_D": 0.34, "symmetry_number": 1}, "NH3": {"spin": "singlet", "reacting_bonds": ["N–H 1.01 Å, order 1.00"], "charges_e": ["N -0.33"], "dipole_D": 1.7, "symmetry_number": 3}}, "reaction_enthalpy_at_298_K_kJ_mol": {"ωB97M-V": -23.4, "PW6B95-D3(BJ)": -24.3, "PBE0-D3(BJ)": -24.8, "r²SCAN-D4": -26.8, "CCSD(T)": -25.5, "range": "3.4 kJ/mol, 14% of their mean size", "signs": "agree"}, "of_which_zero_point_kJ_mol": 4.3, "reaction_entropy_at_298_K_J_mol_K": 5.4, "ωB97M-V_reaction_free_energy_at_1_bar_kJ_mol": {"100 °C": -25.3, "200 °C": -25.6, "300 °C": -26.0, "400 °C": -26.3}, "paths": [{"whole_spin": "doublet", "tries": 224, "path": "The lowest found. A lower one may exist.", "stages": [{"saddle_between": "the reactants' complex and the products' complex, by descents on the potential, whose saddle is like this one", "imaginary_mode_cm-1": "1772i", "enthalpy_over_the_free_reactants_at_298_K_kJ_mol": {"ωB97M-V": 31.3, "PW6B95-D3(BJ)": 21.3, "PBE0-D3(BJ)": 14.0, "r²SCAN-D4": 6.1, "range": "25.2 kJ/mol, 139% of their mean size", "signs": "agree"}, "of_which_zero_point_kJ_mol": -2.0, "entropy_at_298_K_J_mol_K": -141.1, "parting": ["C–H 1.29 Å, order 0.57"], "forming": ["N–H 1.31 Å, order 0.51"], "charge_on_the_first_reactants_atoms_e": 0.06, "spin_on_them": 0.47, "structure_Å": "C 0.00 0.00 0.00; H -0.63 0.84 0.33; H -0.66 -0.75 -0.48; H 0.43 -0.47 0.90; N 1.05 0.47 -0.88; C 1.94 -0.60 -1.30; H 2.40 -1.09 -0.42; H 2.75 -0.21 -1.93; H 1.41 -1.39 -1.87; Si 0.78 1.83 -1.92; C -0.05 3.20 -0.95; H 0.53 3.45 -0.05; H -0.12 4.09 -1.59; H -1.07 2.93 -0.64; C 2.40 2.41 -2.63; H 2.22 3.34 -3.20; H 2.85 1.68 -3.32; H 3.13 2.63 -1.83; C -0.35 1.41 -3.37; H -1.39 1.18 -3.12; H -0.38 2.55 -3.98; H 0.05 0.70 -4.10; N -0.52 3.63 -4.70; H -1.53 3.72 -4.67; H -0.34 3.23 -5.63"}]}], "rates": {"°C": [100, 200, 300, 400], "log10_rate_constant_cm3_per_molecule_and_s": {"ωB97M-V": [-17.3, -16.7, -16.2, -15.8], "PW6B95-D3(BJ)": [-16.0, -15.6, -15.3, -15.0], "PBE0-D3(BJ)": [-15.1, -14.9, -14.6, -14.5], "r²SCAN-D4": [-14.2, -14.1, -14.0, -13.9], "range": [3.1, 2.6, 2.2, 1.9]}, "ωB97M-V_log10_chance_per_collision": [-8.1, -7.5, -7.0, -6.7], "ωB97M-V_limited_at_300_°C_by": "a saddle", "ωB97M-V_tunnelling_factor_at_the_highest_saddle": [8.7, 3.7, 2.4, 1.9]}, "run_times": ["search over shapes, conformers and spins, with the learned potential OrbMol-v2, 4 runs (3 to 22 atoms): 9 to 75 s each on 4 vCPUs (AMD EPYC).", "ωB97X-D3(BJ) relaxations and vibrations, and single points in four functionals, in PySCF, 2 runs (21 to 22 atoms): 660 to 1,095 s each on 8 vCPUs (AMD EPYC).", "ωB97X-D3(BJ) relaxations and vibrations, and single points in four functionals, in PySCF, 2 runs (3 to 4 atoms): 12 to 16 s each on 4 vCPUs (AMD EPYC).", "search for a reaction's path, with the learned potential OrbMol-v2, 2 runs (25 atoms): 562 to 740 s each on 16 vCPUs (AMD EPYC, Intel Xeon).", "ωB97X-D3(BJ) saddle search and vibrations, and single points in four functionals, in PySCF (25 atoms): 2,918 s on 8 vCPUs (Intel Xeon).", "CCSD(T) in a triple-zeta basis, and MP2 in that and a quadruple-zeta one, in PySCF, 2 runs (21 to 22 atoms): 2,165 to 10,765 s each on 32 vCPUs (AMD EPYC).", "CCSD(T) in a triple-zeta basis, and MP2 in that and a quadruple-zeta one, in PySCF, 2 runs (3 to 4 atoms): 8 to 11 s each on 4 vCPUs (AMD EPYC)."]}